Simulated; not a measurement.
{"formula": "CaPt2Al3", "space_group": "P6/mmm", "property": "orbital make-up of the electronic states", "method": {"name": "r²SCAN, with Löwdin's projections of the states", "program": "our DFT code", "known_error": "In our tests on 61 crystals, our DFT code and VASP agreed within 0.05 eV on a centre and 1 point on a share nine times in ten, but another choice of orbitals often changes a share by 10 to 60% of itself, and typically moves a centre by 0.1 eV, or by 0.3 for an early metal's d and 0.7 for a metal's p."}, "notes": ["Our DFT code projects the states on free atoms' orbitals, made orthogonal by Löwdin's method, and our own script averages over energy, so counts and shares are approximate.", "A shell's centre is the mean energy of the middle 80% of its filled states, over all its element's atoms, and its marks are the means around their 10% and 90% points. Its count includes its share of the bonds, so a formally empty shell has one too.", "Energies are from the Fermi level, and states are counted down to −12 eV, or −17 for Al 3p. A shell may have gaps between its marks, so its centre is a mean and needn't be a level. Weight in a distant band can pull a mark far out, and the centre too.", "Densities of states are of both spins, and are converged to about 5%, except beside narrow peaks and in dips. Those at the Fermi level are averaged over about 0.1 eV, so beside a steep edge they take in its tail.", "The rest of the states lies in shells that aren't named, such as most elements' outer s, or in no orbital, as between the atoms. Most metals' empty p shells aren't projected on, so their neighbours' counts and shares take in part of that weight.", "The empty d shell of Ca is projected on for the shares, and not for the counts.", "The d shell of Ca is wide enough to take in part of the neighbours' states, so its weight at the Fermi level can be too high.", "These states are calculated without spin–orbit coupling, which would split Pt 5d."], "structure": {"cell": {"a": 9.417, "c": 4.175}, "sites": [["Ca", "1a", 0, 0, 0], ["Ca", "2d", "1/3", "2/3", 0.5], ["Pt", "6l", 0.1842, 0.3684, 0], ["Al", "3f", 0.5, 0, 0], ["Al", "6k", 0.3031, 0, 0.5]], "relaxed_in": "r²SCAN", "starting_structure": "a guess, made by putting other elements into another crystal's structure, and relaxing or resizing it with learned potentials"}, "values": {"filled_shells": {"Pt 5d": {"electrons_per_atom": 9.1, "centre_eV": -4.03, "lower_mark_eV": -5.9, "upper_mark_eV": -2.3}, "Al 3p": {"electrons_per_atom": 2.4, "centre_eV": -3.71, "lower_mark_eV": -7.6, "upper_mark_eV": -0.6}}, "states_at_the_fermi_level_per_eV_per_atom": 0.41, "mean_states_per_eV_per_atom_in_ranges_from_the_fermi_level": {"−1.5 to 0 eV": 0.41, "−0.3 to 0 eV": 0.35, "0 to 0.3 eV": 0.35, "0 to 1.5 eV": 0.31}, "shares_at_the_fermi_level_percent": {"Al 3p": 45, "Ca 3d": 17, "Pt 5d": 17, "the rest": 21}, "states_at_the_fermi_level_per_eV_per_atom_of_its_element": {"Ca 3d": 0.42, "Pt 5d": 0.2, "Al 3p": 0.37}}, "ground_state": {"method": "r²SCAN", "program": "our DFT code", "energy_above_hull_meV_per_atom": 23, "magnetic_order": "none"}, "notes_on_the_results": {"notes": ["Within 1.5 eV of the Fermi level the density of states, per eV and atom and averaged over about 0.1 eV, is highest (0.54) at −1.10 eV. It stays above half of that from −1.88 to +0.28 eV, which reaches beyond those 1.5 eV. Within 1.5 eV of the Fermi level it is lowest (0.25) at +1.20 eV."]}, "run_times": {"this_property": ["Our DFT code, r²SCAN single point with density of states, 2 runs (18 atoms, 225 k-points, 1,024-point k-mesh for the density of states): 19 to 38 s each on 16 vCPUs.", "Of these, the runs added for the analysis of the shells (methods run: r²SCAN) used 10 vCPU-minutes.", "Of these, the runs added for the analysis of the Fermi level (methods run: r²SCAN) used 5.1 vCPU-minutes.", "A calculation may also rest on runs that weren't added for it."]}}